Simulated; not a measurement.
{"material": "amorphous Ge₂₁Si₁₅Se₆₄", "family": "chalcogenide glasses", "design": {"Ge": 21, "As": 0, "Sb": 0, "Si": 15, "Ga": 0, "chalcogens": {"Se": 100}}, "nominal_atomic_percent": {"Ge": 21, "Si": 15, "Se": 64.0}, "method": "One small cell of this glass, which a learned potential quenched from the melt. r²SCAN-D3 in the DFT code relaxed the atoms without spin, in a cell whose volume the potential had set, and HSE06 was run on the result. A gap lies between a cell's highest filled and lowest empty levels at Γ. The gap without tail states leaves about four orbitals per hundred atoms out of each band. The formation energy is from the elements' crystals, with no correction. The quench is many orders of magnitude faster than any real melt's, and the glass has no hydrogen or pores, so a deposited film may be denser or lighter. This composition may crystallise or unmix when it is really melted. In tests r²SCAN-D3 lowered the potential's resting cells by 20 to 75 meV/atom, so the potential's structures are approximate.", "check_against_measurements": "None of these values has been checked against measurements.", "atoms_in_the_cell": {"Ge": 17, "Se": 52, "Si": 12}, "shows_crystalline_order": false, "formation_energy_ev_per_atom": -0.281, "r2scan_gap_ev": 1.03, "r2scan_gap_without_tail_states_ev": 1.918, "hse06_gap_ev": 1.463, "hse06_gap_without_tail_states_ev": 2.491, "relaxation": {"converged": true, "steps": 24, "energy_change_ev": -3.328, "largest_force_left_ev_per_angstrom": 0.045}, "structure_from_the_learned_potential": {"cubic_cell_side_angstrom": 13.693, "positions_angstrom": {"Ge": [[4.615, 13.096, 13.643], [11.121, 7.588, 1.894], [1.248, 1.257, 0.228], [2.63, 5.148, 7.991], [6.986, 5.921, 1.651], [13.285, 9.339, 7.052], [1.659, 2.868, 5.967], [2.297, 7.276, 9.959], [6.382, 7.04, 4.557], [3.738, 1.604, 9.016], [7.869, 0.02, 1.71], [0.852, 13.558, 11.06], [7.895, 11.838, 12.593], [4.33, 5.118, 3.146], [11.188, 1.218, 2.835], [1.02, 3.644, 2.371], [10.782, 12.014, 0.398]], "Se": [[0.951, 0.716, 8.775], [13.079, 1.185, 12.309], [6.682, 4.67, 3.82], [10.053, 6.482, 3.709], [12.556, 11.514, 7.634], [9.809, 8.207, 13.686], [9.257, 2.422, 10.594], [11.472, 5.262, 11.854], [8.392, 11.266, 1.21], [7.097, 8.133, 2.548], [7.855, 13.239, 9.329], [10.107, 0.852, 0.715], [7.63, 13.41, 5.448], [4.782, 5.519, 0.839], [0.127, 8.307, 9.31], [10.679, 0.946, 7.444], [3.774, 7.223, 8.151], [12.954, 6.348, 1.061], [3.976, 6.976, 4.564], [0.001, 11.365, 11.515], [6.505, 10.44, 11.255], [7.505, 7.031, 6.662], [3.027, 3.154, 3.646], [6.011, 10.414, 7.44], [4.029, 0.172, 2.111], [10.985, 12.961, 4.155], [9.195, 9.718, 8.759], [1.46, 12.937, 5.59], [1.904, 4.978, 10.264], [10.388, 4.686, 8.15], [4.478, 10.776, 0.397], [11.869, 9.492, 3.107], [4.666, 13.648, 7.461], [7.275, 2.737, 7.435], [3.093, 0.373, 12.012], [2.613, 11.094, 8.706], [1.31, 11.173, 2.452], [1.345, 8.927, 5.521], [11.51, 7.81, 6.671], [0.09, 5.658, 3.196], [4.269, 10.812, 4.312], [0.952, 5.203, 6.357], [8.808, 4.673, 0.724], [3.943, 3.375, 7.111], [9.839, 2.667, 4.172], [13.583, 1.538, 2.802], [6.783, 0.301, 12.987], [10.045, 12.082, 11.745], [8.902, 10.044, 5.026], [2.814, 8.83, 11.611], [8.202, 6.084, 10.981], [1.655, 3.68, 0.125]], "Si": [[9.562, 6.112, 12.806], [7.91, 9.255, 6.93], [9.391, 2.632, 8.32], [0.974, 12.352, 7.726], [9.853, 4.619, 10.374], [7.358, 10.997, 9.189], [9.703, 0.714, 5.383], [6.872, 0.481, 7.471], [3.55, 11.627, 2.304], [1.368, 10.035, 10.307], [2.001, 10.924, 4.62], [10.565, 8.486, 4.706]]}}, "structure_relaxed_by_dft": {"cubic_cell_side_angstrom": 13.693, "positions_angstrom": {"Ge": [[4.565, 13.095, 13.618], [11.351, 7.717, 1.897], [1.278, 0.949, 0.444], [2.376, 5.018, 7.563], [7.074, 6.06, 1.449], [13.358, 9.464, 7.293], [1.332, 2.59, 5.73], [2.408, 7.049, 9.691], [6.267, 6.979, 4.341], [3.625, 1.592, 8.878], [7.776, 0.1, 1.698], [0.68, 12.913, 11.227], [8.09, 11.83, 12.695], [4.017, 5.335, 2.404], [10.87, 1.506, 2.914], [0.873, 3.678, 2.289], [11.407, 12.79, 0.148]], "Se": [[1.111, 0.997, 8.683], [12.923, 0.712, 12.57], [6.426, 4.732, 3.42], [10.364, 6.553, 3.722], [12.715, 11.586, 8.116], [10.098, 8.33, 13.637], [9.37, 2.418, 10.694], [11.575, 5.168, 11.857], [8.328, 11.394, 1.274], [7.279, 8.168, 2.551], [7.599, 13.168, 9.395], [9.994, 1.22, 0.723], [7.539, 13.242, 5.525], [5.255, 6.014, 0.093], [0.188, 8.282, 9.436], [10.598, 0.926, 7.464], [3.667, 7.035, 7.744], [13.282, 6.759, 0.934], [3.943, 7.077, 4.306], [0.394, 10.703, 12.4], [6.751, 10.295, 11.44], [7.484, 6.919, 6.455], [2.66, 2.97, 3.628], [6.018, 10.206, 7.608], [4.261, 0.108, 2.162], [10.778, 13.112, 4.07], [9.232, 9.607, 8.748], [1.448, 12.882, 5.733], [1.793, 4.816, 9.921], [10.196, 4.651, 8.154], [4.414, 10.764, 0.361], [11.871, 9.687, 3.14], [4.493, 13.651, 7.192], [7.161, 2.604, 7.62], [2.974, 0.404, 12.162], [2.634, 11.176, 9.141], [1.396, 11.216, 2.565], [1.388, 9.021, 5.732], [11.613, 7.964, 6.751], [0.528, 5.953, 2.943], [4.348, 10.825, 4.363], [0.524, 5.01, 6.188], [9.066, 4.871, 0.832], [3.663, 3.178, 6.872], [9.376, 2.69, 4.328], [13.196, 1.857, 3.14], [6.749, 0.238, 12.93], [10.114, 12.421, 11.718], [8.921, 10.037, 5.057], [3.052, 8.388, 11.498], [8.335, 6.208, 11.066], [1.381, 3.424, 0.04]], "Si": [[9.782, 6.212, 12.828], [7.932, 9.126, 6.917], [9.308, 2.551, 8.426], [1.128, 12.544, 7.981], [9.875, 4.637, 10.414], [7.403, 10.885, 9.297], [9.507, 0.695, 5.465], [6.68, 0.349, 7.479], [3.635, 11.606, 2.349], [1.48, 9.844, 10.667], [2.077, 10.953, 4.733], [10.673, 8.588, 4.734]]}}, "run_times": ["a learned potential's quench at 0.5 K/ps in LAMMPS, 4 melts to a run, 4 runs (400 atoms): 4,343 to 5,666 s each on 4 vCPUs (AMD EPYC, Intel Xeon).", "a learned potential's quench of 6 small cells in LAMMPS (80 atoms): 234 s on 4 vCPUs (AMD EPYC).", "r²SCAN-D3 relaxation, 6 runs (80 to 81 atoms): 121 to 885 s each on 16 vCPUs (AMD EPYC, Intel Xeon).", "r²SCAN-D3 single point, 6 runs (80 to 81 atoms): 10 to 23 s each on 16 vCPUs (AMD EPYC).", "HSE06 single point, 6 runs (80 to 81 atoms): 28 to 57 s each on 16 vCPUs (AMD EPYC, Intel Xeon)."]}